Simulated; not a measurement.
{"formula": "Ce2ONSe", "space_group": "P3m1", "property": "orbital make-up of the electronic states", "method": {"name": "r²SCAN, with Löwdin's projections of the states", "program": "our DFT code", "known_error": "In our tests on 61 crystals, our DFT code and VASP agreed within 0.05 eV on a centre and 1 point on a share nine times in ten, but another choice of orbitals often changes a share by 10 to 60% of itself, and typically moves a centre by 0.1 eV, or by 0.3 for an early metal's d and 0.7 for a metal's p."}, "notes": ["Our DFT code projects the states on free atoms' orbitals, made orthogonal by Löwdin's method, and our own script averages over energy, so counts and shares are approximate.", "A shell's centre is the mean energy of the middle 80% of its filled states, over all its element's atoms, and its marks are the means around their 10% and 90% points. Its count includes its share of the bonds, so a formally empty shell has one too.", "What a shell has below the lowest energy that is counted, as in the 2s bands of N, O and F, is left out, so its count can be short.", "Energies are from the Fermi level, and states are counted down to −12 eV. A shell may have gaps between its marks, so its centre is a mean and needn't be a level. Weight in a distant band can pull a mark far out, and the centre too.", "Densities of states are of both spins, and are converged to about 5%, except beside narrow peaks and in dips. Those at the Fermi level are averaged over about 0.1 eV, so beside a steep edge they take in its tail.", "The rest of the states lies in shells that aren't named, such as most elements' outer s, or in no orbital, as between the atoms. Most metals' empty p shells aren't projected on, so their neighbours' counts and shares take in part of that weight.", "The d shell of Ce is wide enough to take in part of the neighbours' states, so its weight in the filled states and at the Fermi level can be too high.", "These states are calculated without spin–orbit coupling, which would split Ce 4f and Se 4p.", "The remaining notes are on the crystal's structure and ground state.", "r²SCAN leaves the 4f electron of trivalent Ce at the Fermi level, which can make an insulator a metal. A partly filled 4f shell has several states in r²SCAN, and a calculation can end in one that is up to 0.1 eV per atom above the lowest.", "r²SCAN can give a metal moments that are too large, or that the real one lacks, and can choose the wrong order."], "caution": "The crystal's structure or ground state is in some doubt; see the notes after the results.", "values": {"filled_shells": {"Ce 5d": {"electrons_per_atom": 1.5, "centre_eV": -3.71, "lower_mark_eV": -5.2, "upper_mark_eV": -2.2}, "Ce 4f": {"electrons_per_atom": 1.0, "centre_eV": -1.28, "lower_mark_eV": -3.6, "upper_mark_eV": -0.1}, "O 2p": {"electrons_per_atom": 4.6, "centre_eV": -4.63, "lower_mark_eV": -5.3, "upper_mark_eV": -3.3}, "N 2p": {"electrons_per_atom": 3.8, "centre_eV": -2.63, "lower_mark_eV": -3.9, "upper_mark_eV": -1.8}, "Se 4p": {"electrons_per_atom": 4.5, "centre_eV": -2.92, "lower_mark_eV": -4.2, "upper_mark_eV": -1.8}}, "states_at_the_fermi_level_per_eV_per_atom": 0.99, "mean_states_per_eV_per_atom_in_ranges_from_the_fermi_level": {"−1.5 to 0 eV": 0.14, "−0.3 to 0 eV": 0.67, "0 to 0.3 eV": 0.78, "0 to 1.5 eV": 3.26}, "shares_at_the_fermi_level_percent": {"Ce 4f": 96, "Ce 5d": 2, "N 2p": 1, "the rest": 1}, "states_at_the_fermi_level_per_eV_per_atom_of_its_element": {"Ce 5d": 0.054, "Ce 4f": 2.38, "O 2p": 0.015, "N 2p": 0.03, "Se 4p": 0.024}}, "structure": {"cell": {"a": 3.974, "c": 7.009}, "sites": [["Ce", "1a", 0, 0, 0], ["Ce", "1b", "1/3", "2/3", 0.4104], ["O", "1a", 0, 0, 0.335], ["N", "1b", "1/3", "2/3", 0.0858], ["Se", "1c", "2/3", "1/3", 0.7038]], "relaxed_in": "r²SCAN", "starting_structure": "a guess, made by putting other elements into another crystal's structure, and relaxing or resizing it with learned potentials"}, "ground_state": {"method": "r²SCAN", "program": "our DFT code", "energy_above_hull_meV_per_atom": 0, "magnetic_order": "ferromagnetic", "kind_of_order_is_decided_in_this_method": false}, "notes_on_the_results": {"notes": ["Within 1.5 eV of the Fermi level the density of states, per eV and atom and averaged over about 0.1 eV, is highest (5.39) at +0.75 eV. Unaveraged, it is under 0.002, as in a gap or a very light band, from about −1.48 to −0.38 eV.", "The remaining notes are on the crystal's structure and ground state.", "The magnetic order is undecided, since the lowest states are too close to rank with confidence."]}, "run_times": {"this_property": ["Our DFT code, r²SCAN single point with density of states (5 atoms, 500 k-points, 3,610-point k-mesh for the density of states, spin-polarised): 61 s on 16 vCPUs (Intel Xeon)."]}}